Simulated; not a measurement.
{"formula": "Na2Se3", "space_group": "Pnma", "property": "effective masses", "method": {"name": "r²SCAN without spin–orbit coupling or phonons, as the bare bands' conductivity masses, averaged over each edge's carriers at 300 K", "program": "The DFT code and BoltzTraP2 26.3.1"}, "notes": ["A carrier's mass is the harmonic mean over directions.", "The distance to the next band is the least at one k-point, among the states within 0.1 eV of the edge.", "Coordinates of k are in the reciprocal axes of the conventional cell."], "caution": "Some of these results are doubtful; see the notes after them.", "structure": {"cell": {"a": 14.012, "b": 8.409, "c": 4.204}, "sites": [["Na", "8d", 0.1216, 0.0265, 0.2003], ["Se", "4c", 0.0204, 0.25, 0.647], ["Se", "4c", 0.2455, 0.25, 0.843], ["Se", "4c", 0.3813, 0.25, 0.197]], "relaxed_in": "r²SCAN", "starting_structure": "a guess, made by putting other elements into another crystal's structure, and relaxing or resizing it with learned potentials"}, "values": {"electron_mass_mₑ": 0.44, "electron_masses_by_direction_mₑ": {"along a": 0.2, "along c": 0.61, "along b": 14}, "electron_density_of_states_mass_mₑ": 2.2, "effective_density_of_conduction_states_at_300_K_per_cm3": 8.1e+19, "conduction_bottom_at": "near k = (0, 0, 0.21)", "distance_to_the_next_conduction_band_eV": 0.0, "hole_mass_mₑ": 1.8, "hole_masses_by_direction_mₑ": {"along c": 1.4, "along a": 1.7, "along b": 2.8}, "hole_density_of_states_mass_mₑ": 2.6, "effective_density_of_valence_states_at_300_K_per_cm3": 1e+20, "valence_top_at": "near k = (0.22, 0, 0)", "distance_to_the_next_valence_band_eV": 0.0}, "ground_state": {"method": "r²SCAN", "program": "dft", "energy_above_hull_meV_per_atom": 0, "magnetic_order": "none"}, "notes_on_the_results": {"notes": ["Two bands meet at the conduction bottom, to within 5 meV.", "The gap of these bands, 0.80 eV, is well under HSE06's with spin–orbit coupling, 1.39, so a light band's mass is probably too light.", "The remaining notes are on the crystal's structure and ground state.", "Learned potentials relaxed some other structures of this formula and put them higher, and DFT didn't calculate them, so one may still be lower.", "At its size, the gap in r²SCAN is typically 20 to 40% too narrow, by our tests, and can be under half the real one."], "on_the_method": {"known_error": "These bands' gap is far from HSE06's, which our tests don't cover, and a light band's mass can then be off by a factor of two or more."}}, "run_times": {"this_property": ["r²SCAN single point with band energies, 6 runs (20 atoms, 48 k-points): from 10 s (bands at 32 k-points) to 53 s (bands at 320 k-points) on 16 vCPUs (Intel Xeon), summing to 3.9 min.", "r²SCAN single point with band energies (20 atoms, 48 k-points, bands at 2 k-points): 29 s on 4 vCPUs (Intel Xeon).", "BoltzTraP2, band interpolation and Boltzmann transport (20 atoms, 8 bands, 666 irreducible k-points): 11 s on 4 vCPUs (AMD EPYC).", "Together these used 65 vCPU-minutes."]}}